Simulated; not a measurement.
{"series": "Pairs of Y on a site of Al with a defect on a site of Al in α-Al2O3, at the charge -1", "what_changes": "the partner", "about": "These values are gathered from the members' own records, and the series may have further members that aren't given here. A pair of members is compared in the methods that have both. The methods disagree on it if two put it in opposite orders, each by more than any stated margin, and it's otherwise too close to tell if one is within that margin. Signs are counted likewise. A percentage is null where the mean size is within the margin. Agreement between methods doesn't show that they're right.", "quantities": [{"quantity": "the relaxation volume with the Fermi level tied to the valence band's edge, in Å³", "methods_and_checks": ["Plane-wave PAW DFT, from supercells' stresses, with each method on its own lattice. Against measurements, and as a share of their mean size, HSE06 missed the volumes of 12 dopants in Si, Ge, GaAs and diamond by 20% on average, the pressure shifts of 16 levels in Si, Ge, GaAs and InP by 19%, and the traceless dipoles of 6 defects in Si and diamond by 26%, with every clear sign right. Most of those levels' shifts are largely the band's own. No other host was checked, and so no oxide or nitride."], "members": [{"member": "C on a site of Al", "HSE06": 15.4, "DD-r²SCAN": 15.1, "r²SCAN": 15.4}, {"member": "Ca on a site of Al", "HSE06": 24.9, "DD-r²SCAN": 24.6, "r²SCAN": 24.8}, {"member": "Ge on a site of Al", "HSE06": 24.5, "DD-r²SCAN": 24.0, "r²SCAN": 24.5}, {"member": "Hf on a site of Al", "HSE06": 28.8, "DD-r²SCAN": 28.4, "r²SCAN": 28.7}, {"member": "Mg on a site of Al", "HSE06": 18.2, "DD-r²SCAN": 18.0, "r²SCAN": 18.1, "HSEsol": 17.5}, {"member": "Si on a site of Al", "HSE06": 23.6, "DD-r²SCAN": 23.5, "r²SCAN": 23.8}, {"member": "Y on a site of Al", "HSE06": 28.9, "DD-r²SCAN": 28.7, "r²SCAN": 29.1}, {"member": "Zn on a site of Al", "HSE06": 19.5, "DD-r²SCAN": 19.2, "r²SCAN": 19.3, "HSEsol": 18.5}, {"member": "Zr on a site of Al", "HSE06": 29.0, "DD-r²SCAN": 29.1, "r²SCAN": 29.3}, {"member": "a vacancy of Al", "HSE06": 16.2, "DD-r²SCAN": 15.6, "r²SCAN": 15.9}], "agreement": {"margin": 0.7, "all methods": {"on_each_member's_sign": {"agree": 10, "disagree": 0}, "on_each_pair's_order": {"agree": 39, "disagree": 0, "too_close_to_tell": 6}}, "DD-r²SCAN against HSE06": {"on_each_member's_sign": {"agree": 10, "disagree": 0}, "on_each_pair's_order": {"agree": 39, "disagree": 0, "too_close_to_tell": 6}, "mean_difference": -0.28, "mean_absolute_difference_as_percent_of_the_mean_size": 1.3, "mean_absolute_difference_in_changes_between_members_as_percent_of_their_mean_size": 3.7}, "r²SCAN against HSE06": {"on_each_member's_sign": {"agree": 10, "disagree": 0}, "on_each_pair's_order": {"agree": 39, "disagree": 0, "too_close_to_tell": 6}, "mean_difference": -0.01, "mean_absolute_difference_as_percent_of_the_mean_size": 0.7, "mean_absolute_difference_in_changes_between_members_as_percent_of_their_mean_size": 3.6}, "HSEsol against HSE06": {"on_each_member's_sign": {"agree": 2, "disagree": 0}, "on_each_pair's_order": {"agree": 1, "disagree": 0}, "mean_difference": -0.85, "mean_absolute_difference_as_percent_of_the_mean_size": 4.5, "mean_absolute_difference_in_changes_between_members_as_percent_of_their_mean_size": 23.1}}}]}